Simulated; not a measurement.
{"series": "Thermal ALD from MoO2Br2 and SiH3Cl", "what_changes": "the film or its face", "about": "These values are gathered from the members' own records, and the series may have further members that aren't given here. A pair of members is compared in the methods that have both. The methods disagree on it if two put it in opposite orders, each by more than any stated margin, and it's otherwise too close to tell if one is within that margin. Signs are counted likewise. A percentage is null where the mean size is within the margin. Agreement between methods doesn't show that they're right.", "quantities": [{"quantity": "the lowest temperature at which the film grows, limited or not, in K", "methods_and_checks": ["Our own mean-field simulations of thermal ALD on one face of the film, every 25 °C from 50 to 650 °C, with rate constants from plane-wave DFT: rev-vdW-DF2's structures and vibrations, and each functional's single points. Doses are 10 Pa of the precursor for 2 s and 100 Pa of each co-reactant for 10 s. optB88-vdW is close kin to rev-vdW-DF2, and RPBE has no dispersion, which can give a molecule a false barrier to landing. The model has only the film's own surface and buries free carbon only where a quantity says so, so it can miss the decomposition that ends a real window. It assumes that by-products never return, so that an uphill cycle can run, that a dose of Si or B limits itself, and that just one layer of a compound film can react in a cycle, and mixes freely. It also assumes that H and a co-reactant's own species don't crowd the precursor's, though in DFT's layers they do. Many windows rest on that, so a note gives rev-vdW-DF2's value with shared crowding where it differs. Each cycle has its own list of steps, whose choice can change a carbon-bearing precursor's growth hundreds of times, and decide whether there is any. A full layer can jam, since a step's products need their whole size in it, which can give a false lack of growth. Growth can be very sensitive to those sizes: making one residue 7% smaller cut one cycle's a hundredfold, and giving fragments that differ only in H their own sizes, in place of one, moved some onsets by over 200 K, in several functionals alike. Growth counts as the film's where it's near its composition, the precursor doesn't go on depositing with its residues, and no one foreign solid stays favoured, with over one atom a nm² of its foreign elements on the face, through all the doses (in unlimited growth, the precursor's) of the last cycle, or of most of the last ones where they swing. One usually is after some dose, so a real film may be impure. Growth doesn't count as self-limited where a longer dose of the precursor, or of a co-reactant with Al or Zn, was found to raise the deposit steeply, to several layers. All four functionals put every checked deposition from a halide, a carbonyl or RuO4 too far uphill, by about half of its enthalpy's mean size, so a lack of growth, or etching, may be false even where they agree. This model missed our pass mark against published processes (70% of each outcome right, and temperatures within 50 K, better than guessing their median and 75% in order). So did an earlier version, whose cases guided its changes. It ran at its own doses, on flat faces, and is fitted to no case, but wasn't built blind to any. Growth counted, self-limited or not, at any temperature that the paper tried, unless one foreign solid stayed favoured. The figures are rev-vdW-DF2's. Its new cases are too few for a pass. Of 6 processes that grew the metal, it grew it in 3, but all of those are just old cases with one more dose. In 6 that grew an oxide or a nitride, it grew no metal, but nothing else either. For 7 precursors, its temperatures of decomposition were a mean 219 K from the published ones (42% of the absolute temperature; +162 K with its sign), or 120 K (23%; +40 K) if their carbon can become graphite, against 85 K for guessing their median. Many of the published ones are only upper bounds, and one is disputed. On the old cases, which are no test of the changes, it grew the metal in 19 of the 24 that did (RPBE in 4, and rev-vdW-DF2 in 2 if every adsorbate crowds every other), and wrongly in 3 of the 11 that didn't. It was off by 78 K (16%; +58 K) in 18 lowest reported temperatures of growth, against 47 K for guessing, and by 267 K (50%; +255 K) in 8 of decomposition, or 126 K (24%; +37 K) with graphite, against 86 K. Temperatures outside 50 to 650 °C count as those ends, and without graphite 9 of the 15 precursors didn't decompose below 650 °C. Most of the processes that grew the metal burn the ligands of Ru, Rh or Ir, and none confirms the model's growth from a chloride, or of a silicide or an aluminide. The model also missed our pass mark on published processes for Co, Cu, Ni, Pt, W and four nitrides, with no silicide or aluminide among them. They were listed beforehand, but the model was then changed after runs on closely related cycles, and a few weren't calculated. In rev-vdW-DF2 it grew the metal in 13 of 15 that did (7 if every adsorbate crowds every other, and 4 in RPBE), though two of those were only a Cu precursor's own decomposition. The count stayed at 13 until more of nitrogen's steps were added, which made it 14, but that came after these results had been seen, so the gain is no test. It grew the metal in just 2 of 12 more that had been set aside as poorer tests. It grew a conducting nitride in 2 of 10 that did, and only from 450 °C. Of 28 that gave an oxide, another nitride or nothing, it wrongly grew the conductor in 11 (4 with that crowding), and nothing in 14. With O₂ or O₃ as the only co-reactant, all 12 processes of Co, Cu, Ni and W really gave oxides, but it gave the metal in 7. It was off by a mean 122 K (23% of the absolute temperature; +89 K with its sign) in 11 lowest reported temperatures of growth, most of all on the nitrides, against 79 K for guessing their median. In 11 temperatures of decomposition, many only bounds and none on Cu or Ni, it was off by 264 K (51%; +264 K), or 135 K (26%; +84 K) with graphite, against 66 K. Those figures count as 650 °C the 2 that didn't grow below that, and the 7 that didn't decompose (1 with graphite)."], "members": [{"member": "Mo₃Si(110)", "note": "None up to 923 K in rev-vdW-DF2, r²SCAN+rVV10, optB88-vdW and RPBE. SiO leaves as fast as its vapour pressure in the model allows at 550 to 650 °C in rev-vdW-DF2; 550 to 650 °C in optB88-vdW; 425 to 550 °C in RPBE. That rate is an upper bound, and the pressure can be several powers of ten off, so any etching, onset or end of growth there is unsure. Near or below the simulated amounts of O*, DFT's layers rebuild the face or react, so their saturation is unsure, and a real face may go on reacting."}, {"member": "Mo₅Si₃(110)", "note": "None up to 923 K in rev-vdW-DF2, r²SCAN+rVV10, optB88-vdW and RPBE. MoOBr2 or SiO leaves as fast as its vapour pressure in the model allows at 550 to 650 °C in rev-vdW-DF2; 375 °C in r²SCAN+rVV10; 550 to 650 °C in optB88-vdW; 425 to 550 °C in RPBE. That rate is an upper bound, and the pressure can be several powers of ten off, so any etching, onset or end of growth there is unsure. Near or below the simulated amounts of O*, DFT's layers rebuild the face or react, so their saturation is unsure, and a real face may go on reacting."}, {"member": "hexagonal MoSi₂(10-11)", "note": "None up to 923 K in rev-vdW-DF2, r²SCAN+rVV10 and optB88-vdW. The cycles already deposit from 848 K in rev-vdW-DF2 (solid SiO2) and 873 K in optB88-vdW (solid SiO2), and only the favouring of that solid keeps this from counting. How much of it would form wasn't calculated. MoOBr3 or SiO leaves as fast as its vapour pressure in the model allows at 550 to 650 °C in rev-vdW-DF2; 75 and 550 to 650 °C in optB88-vdW; 425 to 525 °C in RPBE. That rate is an upper bound, and the pressure can be several powers of ten off, so any etching, onset or end of growth there is unsure. Near or below the simulated amounts of O*, DFT's layers rebuild the face or react, so their saturation is unsure, and a real face may go on reacting.", "RPBE": 923.0}, {"member": "tetragonal MoSi₂(110)", "note": "None up to 923 K in rev-vdW-DF2, r²SCAN+rVV10 and optB88-vdW. With shared crowding, 923 K. The cycles already deposit from 873 K in rev-vdW-DF2 (solid SiO2), 873 K in optB88-vdW (solid SiO2) and 723 K in RPBE (solid SiO2), and only the favouring of that solid keeps this from counting. How much of it would form wasn't calculated. MoO2Br or SiO leaves as fast as its vapour pressure in the model allows at 550 to 650 °C in rev-vdW-DF2; 500 and 550 to 650 °C in optB88-vdW; 425 to 550 °C in RPBE. That rate is an upper bound, and the pressure can be several powers of ten off, so any etching, onset or end of growth there is unsure.", "RPBE": 773.0}, {"member": "tetragonal MoSi₂(112)", "note": "None up to 923 K in rev-vdW-DF2, r²SCAN+rVV10, optB88-vdW and RPBE. The cycles already deposit from 848 K in rev-vdW-DF2 (solid SiO2) and 873 K in optB88-vdW (solid SiO2), and only the favouring of that solid keeps this from counting. How much of it would form wasn't calculated. SiO leaves as fast as its vapour pressure in the model allows at 550 to 650 °C in rev-vdW-DF2; 550 to 650 °C in optB88-vdW; 425 to 475 °C in RPBE. That rate is an upper bound, and the pressure can be several powers of ten off, so any etching, onset or end of growth there is unsure. Near or below the simulated amounts of O* and Si*, DFT's layers rebuild the face or react, so their saturation is unsure, and a real face may go on reacting."}]}, {"quantity": "the width of the film's window of self-limited growth up to 400 °C, in K (25 for each temperature in it)", "methods_and_checks": ["Our own mean-field simulations of thermal ALD on one face of the film, every 25 °C from 50 to 650 °C, with rate constants from plane-wave DFT: rev-vdW-DF2's structures and vibrations, and each functional's single points. Doses are 10 Pa of the precursor for 2 s and 100 Pa of each co-reactant for 10 s. optB88-vdW is close kin to rev-vdW-DF2, and RPBE has no dispersion, which can give a molecule a false barrier to landing. The model has only the film's own surface and buries free carbon only where a quantity says so, so it can miss the decomposition that ends a real window. It assumes that by-products never return, so that an uphill cycle can run, that a dose of Si or B limits itself, and that just one layer of a compound film can react in a cycle, and mixes freely. It also assumes that H and a co-reactant's own species don't crowd the precursor's, though in DFT's layers they do. Many windows rest on that, so a note gives rev-vdW-DF2's value with shared crowding where it differs. Each cycle has its own list of steps, whose choice can change a carbon-bearing precursor's growth hundreds of times, and decide whether there is any. A full layer can jam, since a step's products need their whole size in it, which can give a false lack of growth. Growth can be very sensitive to those sizes: making one residue 7% smaller cut one cycle's a hundredfold, and giving fragments that differ only in H their own sizes, in place of one, moved some onsets by over 200 K, in several functionals alike. Growth counts as the film's where it's near its composition, the precursor doesn't go on depositing with its residues, and no one foreign solid stays favoured, with over one atom a nm² of its foreign elements on the face, through all the doses (in unlimited growth, the precursor's) of the last cycle, or of most of the last ones where they swing. One usually is after some dose, so a real film may be impure. Growth doesn't count as self-limited where a longer dose of the precursor, or of a co-reactant with Al or Zn, was found to raise the deposit steeply, to several layers. All four functionals put every checked deposition from a halide, a carbonyl or RuO4 too far uphill, by about half of its enthalpy's mean size, so a lack of growth, or etching, may be false even where they agree. This model missed our pass mark against published processes (70% of each outcome right, and temperatures within 50 K, better than guessing their median and 75% in order). So did an earlier version, whose cases guided its changes. It ran at its own doses, on flat faces, and is fitted to no case, but wasn't built blind to any. Growth counted, self-limited or not, at any temperature that the paper tried, unless one foreign solid stayed favoured. The figures are rev-vdW-DF2's. Its new cases are too few for a pass. Of 6 processes that grew the metal, it grew it in 3, but all of those are just old cases with one more dose. In 6 that grew an oxide or a nitride, it grew no metal, but nothing else either. For 7 precursors, its temperatures of decomposition were a mean 219 K from the published ones (42% of the absolute temperature; +162 K with its sign), or 120 K (23%; +40 K) if their carbon can become graphite, against 85 K for guessing their median. Many of the published ones are only upper bounds, and one is disputed. On the old cases, which are no test of the changes, it grew the metal in 19 of the 24 that did (RPBE in 4, and rev-vdW-DF2 in 2 if every adsorbate crowds every other), and wrongly in 3 of the 11 that didn't. It was off by 78 K (16%; +58 K) in 18 lowest reported temperatures of growth, against 47 K for guessing, and by 267 K (50%; +255 K) in 8 of decomposition, or 126 K (24%; +37 K) with graphite, against 86 K. Temperatures outside 50 to 650 °C count as those ends, and without graphite 9 of the 15 precursors didn't decompose below 650 °C. Most of the processes that grew the metal burn the ligands of Ru, Rh or Ir, and none confirms the model's growth from a chloride, or of a silicide or an aluminide. The model also missed our pass mark on published processes for Co, Cu, Ni, Pt, W and four nitrides, with no silicide or aluminide among them. They were listed beforehand, but the model was then changed after runs on closely related cycles, and a few weren't calculated. In rev-vdW-DF2 it grew the metal in 13 of 15 that did (7 if every adsorbate crowds every other, and 4 in RPBE), though two of those were only a Cu precursor's own decomposition. The count stayed at 13 until more of nitrogen's steps were added, which made it 14, but that came after these results had been seen, so the gain is no test. It grew the metal in just 2 of 12 more that had been set aside as poorer tests. It grew a conducting nitride in 2 of 10 that did, and only from 450 °C. Of 28 that gave an oxide, another nitride or nothing, it wrongly grew the conductor in 11 (4 with that crowding), and nothing in 14. With O₂ or O₃ as the only co-reactant, all 12 processes of Co, Cu, Ni and W really gave oxides, but it gave the metal in 7. It was off by a mean 122 K (23% of the absolute temperature; +89 K with its sign) in 11 lowest reported temperatures of growth, most of all on the nitrides, against 79 K for guessing their median. In 11 temperatures of decomposition, many only bounds and none on Cu or Ni, it was off by 264 K (51%; +264 K), or 135 K (26%; +84 K) with graphite, against 66 K. Those figures count as 650 °C the 2 that didn't grow below that, and the 7 that didn't decompose (1 with graphite)."], "members": [{"member": "Mo₃Si(110)", "note": "SiO leaves as fast as its vapour pressure in the model allows at 550 to 650 °C in rev-vdW-DF2; 550 to 650 °C in optB88-vdW; 425 to 550 °C in RPBE. That rate is an upper bound, and the pressure can be several powers of ten off, so any etching, onset or end of growth there is unsure. Near or below the simulated amounts of O*, DFT's layers rebuild the face or react, so their saturation is unsure, and a real face may go on reacting.", "rev-vdW-DF2": 0.0, "r²SCAN+rVV10": 0.0, "optB88-vdW": 0.0, "RPBE": 0.0}, {"member": "Mo₅Si₃(110)", "note": "MoOBr2 or SiO leaves as fast as its vapour pressure in the model allows at 550 to 650 °C in rev-vdW-DF2; 375 °C in r²SCAN+rVV10; 550 to 650 °C in optB88-vdW; 425 to 550 °C in RPBE. That rate is an upper bound, and the pressure can be several powers of ten off, so any etching, onset or end of growth there is unsure. Near or below the simulated amounts of O*, DFT's layers rebuild the face or react, so their saturation is unsure, and a real face may go on reacting.", "rev-vdW-DF2": 0.0, "r²SCAN+rVV10": 0.0, "optB88-vdW": 0.0, "RPBE": 0.0}, {"member": "hexagonal MoSi₂(10-11)", "note": "MoOBr3 or SiO leaves as fast as its vapour pressure in the model allows at 550 to 650 °C in rev-vdW-DF2; 75 and 550 to 650 °C in optB88-vdW; 425 to 525 °C in RPBE. That rate is an upper bound, and the pressure can be several powers of ten off, so any etching, onset or end of growth there is unsure. Near or below the simulated amounts of O*, DFT's layers rebuild the face or react, so their saturation is unsure, and a real face may go on reacting.", "rev-vdW-DF2": 0.0, "r²SCAN+rVV10": 0.0, "optB88-vdW": 0.0, "RPBE": 0.0}, {"member": "tetragonal MoSi₂(110)", "note": "MoO2Br or SiO leaves as fast as its vapour pressure in the model allows at 550 to 650 °C in rev-vdW-DF2; 500 and 550 to 650 °C in optB88-vdW; 425 to 550 °C in RPBE. That rate is an upper bound, and the pressure can be several powers of ten off, so any etching, onset or end of growth there is unsure.", "rev-vdW-DF2": 0.0, "r²SCAN+rVV10": 0.0, "optB88-vdW": 0.0, "RPBE": 0.0}, {"member": "tetragonal MoSi₂(112)", "note": "SiO leaves as fast as its vapour pressure in the model allows at 550 to 650 °C in rev-vdW-DF2; 550 to 650 °C in optB88-vdW; 425 to 475 °C in RPBE. That rate is an upper bound, and the pressure can be several powers of ten off, so any etching, onset or end of growth there is unsure. Near or below the simulated amounts of O* and Si*, DFT's layers rebuild the face or react, so their saturation is unsure, and a real face may go on reacting.", "rev-vdW-DF2": 0.0, "r²SCAN+rVV10": 0.0, "optB88-vdW": 0.0, "RPBE": 0.0}], "agreement": {"margin": 25.0, "all methods but RPBE": {"on_each_member's_sign": {"agree": 0, "disagree": 0, "too_close_to_tell": 5}, "on_each_pair's_order": {"agree": 0, "disagree": 0, "too_close_to_tell": 10}}, "all methods": {"on_each_member's_sign": {"agree": 0, "disagree": 0, "too_close_to_tell": 5}, "on_each_pair's_order": {"agree": 0, "disagree": 0, "too_close_to_tell": 10}}, "r²SCAN+rVV10 against rev-vdW-DF2": {"on_each_member's_sign": {"agree": 0, "disagree": 0, "too_close_to_tell": 5}, "on_each_pair's_order": {"agree": 0, "disagree": 0, "too_close_to_tell": 10}, "mean_difference": 0.0, "mean_absolute_difference_as_percent_of_the_mean_size": null, "mean_absolute_difference_in_changes_between_members_as_percent_of_their_mean_size": null}, "optB88-vdW against rev-vdW-DF2": {"on_each_member's_sign": {"agree": 0, "disagree": 0, "too_close_to_tell": 5}, "on_each_pair's_order": {"agree": 0, "disagree": 0, "too_close_to_tell": 10}, "mean_difference": 0.0, "mean_absolute_difference_as_percent_of_the_mean_size": null, "mean_absolute_difference_in_changes_between_members_as_percent_of_their_mean_size": null}, "RPBE against rev-vdW-DF2": {"on_each_member's_sign": {"agree": 0, "disagree": 0, "too_close_to_tell": 5}, "on_each_pair's_order": {"agree": 0, "disagree": 0, "too_close_to_tell": 10}, "mean_difference": 0.0, "mean_absolute_difference_as_percent_of_the_mean_size": null, "mean_absolute_difference_in_changes_between_members_as_percent_of_their_mean_size": null}}}]}